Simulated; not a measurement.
{"formula": "La4IrTe3", "space_group": "P2/c", "property": "plasma frequency and Fermi velocity", "method": {"name": "r²SCAN+rVV10", "program": "The DFT code and BoltzTraP2 26.3.1", "known_error": "In our tests on 28 metals, its plasma frequencies missed the measured ones by 13% in the median and were mostly too high, most of all in the magnets Fe and FeSn, at 1.7 and 2.6 times the measured."}, "notes": ["BoltzTraP2 interpolated the bands from 884 irreducible k-points. The sums over the Fermi surface are at 300 K, without spin–orbit coupling. The plasma frequency is Drude's, unscreened. All electrons are taken to have one mean free path λ, which isn't calculated. Correlations that make electrons heavier are left out.", "These are the figures of the magnetic order that is given, and can change much with that order."], "caution": "The crystal's structure or ground state is in some doubt; see the notes after the results.", "structure": {"cell": {"a": 7.986, "b": 9.138, "c": 7.617, "beta": 108.96}, "sites": [["La", "4g", 0.2085, 0.1117, 0.0157], ["La", "4g", 0.234, 0.347, 0.4785], ["Ir", "2e", 0, 0.1244, 0.25], ["Te", "2e", 0, 0.6177, 0.25], ["Te", "2f", 0.5, 0.3842, 0.25], ["Te", "2f", 0.5, 0.8785, 0.25]], "relaxed_in": "r²SCAN+rVV10", "starting_structure": "a guess, made by putting other elements into another crystal's structure, and relaxing or resizing it with learned potentials"}, "values": {"plasma_frequency_eV": 1.18, "rms_fermi_velocity_1e5_m_per_s": 1.76, "resistivity_times_mean_free_path_1e-16_ohm_m2": 67.7, "lowest_plasma_frequency_eV": 1.03, "highest_plasma_frequency_eV": 1.26, "resistivity_times_mean_free_path_along_best_axis_1e-16_ohm_m2": 58.9, "resistivity_times_mean_free_path_along_worst_axis_1e-16_ohm_m2": 87.2, "spin_polarisation_of_current_percent": -16}, "ground_state": {"method": "r²SCAN+rVV10", "program": "dft", "energy_above_hull_meV_per_atom": 6, "magnetic_order": "ferromagnetic", "kind_of_order_is_decided_in_this_method": false}, "notes_on_the_results": {"notes": ["The plasma frequency is 1.26 eV at 8° from [10−1], 1.25 along b and 1.03 at 5° from [101], with a root mean square of 1.18.", "The resistivity times λ is 58.9 × 10⁻¹⁶ Ω m² along b, 63.0 at 6° from [10−1] and 87.2 at 3° from [101], with a harmonic mean of 67.7.", "The mean plasma frequency is 0.77 eV for the majority spin and 0.90 eV for the minority spin, which add in squares. In these sums the two spins have 0.15 and 0.42 states per eV and atom, with root-mean-square velocities of 2.24 and 1.56 × 10⁵ m/s. With one relaxation time, the current's spin polarisation is 16%, in favour of the minority spin.", "The remaining notes are on the crystal's structure and ground state.", "Learned potentials relaxed some other structures of this formula and put them higher, and DFT didn't calculate them, so one may still be lower.", "The magnetic order is undecided, since a rougher run with opposed spins, which are slight within the atomic spheres, ended near or below parallel spins and wasn't followed up. DFT often gives a metal weak moments that the real one lacks, so this one's may not be real."]}, "run_times": {"this_property": ["r²SCAN+rVV10 single point with band energies, 8 runs (16 atoms, 180 k-points, spin-polarised): from 71 s (bands at 50 k-points) to 7.5 min (bands at 320 k-points) on 16 vCPUs, summing to 24 min.", "BoltzTraP2, band interpolation and Boltzmann transport, 4 runs (16 atoms): from 2 s (12 bands, 50 irreducible k-points) to 5 s (13 bands, 884 irreducible k-points) on 4 vCPUs (AMD EPYC), summing to 12 s.", "Together these used 6.4 vCPU-hours."]}}